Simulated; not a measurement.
{"material": "Cmc2₁ MoP₂(010) on C2/m As₂Te₃(100)", "family": "metals on semiconductors and insulators", "design": {"substrate": "As2Te3", "film": "MoP2", "fit": 1}, "method": "One abrupt interface between two stoichiometric slabs in vacuum, at 0 K, with the film strained to the substrate. Indices are on the axes of each space group's standard setting. Each crystal was relaxed beforehand in r²SCAN+rVV10 in VASP. The learned potential PET-MAD ranked its faces and endings, and with D3 chose the arrangement, and but for magnetic metals and some other magnets set the film's thinning and inner displacements and each slab's far face, which DFT holds as they are. r²SCAN+rVV10 in our DFT code (PAW, 480 eV, dipole correction) relaxed up to 6 Å on each side of the interface, and the same atoms of each slab alone, for up to three pairs of endings. The values are those of the pair with the highest work of separation less the cost of its two cuts, which is the potential's less what the bare slabs gain in DFT. Band edges are those of the unstrained bulk crystals in HSE06, plus any spin–orbit shift from r²SCAN in VASP, lined up by the atoms' potentials in each slab's middle, and followed to the interface along any field there.", "check_against_measurements": {"summary": "The barriers were compared with published measurements on 249 pairs, whatever face was measured and with a pair's two barriers related by its measured gap, and were 0.45 eV off for electrons and 0.53 for holes (root mean square), with the largest misses on wide gaps. Their differences between two substrates under one metal beat predicting none, though for electrons only narrowly without the gaps of over 5 eV, but those between two metals on one substrate didn't: they were 0.44 eV off against 0.38, though 70% of those measured at 0.2 eV or more had the right sign. The works were compared with those of 62 pairs, mostly from liquid drops on ceramics or glass and then raised by 28% (the median by which the solid metals' calculated surface energies exceed their liquids' measured surface tensions), and were 0.76 J/m² too high on average, most of all on nitrides, SiC and diamond, and their differences were worse than predicting none (1.04 against 0.54 J/m²). The dipole is unchecked. Where two metals' barriers were calculated to differ by 0.65 eV or more, the measured difference was typically a third of that, so a ranking of metals is the calculation's, and may not hold in real contacts. The 25 electron barriers that were calculated at 0.6 eV or less, with 1.5 eV or more for holes, were 0.5 eV too low on average. About a fifth of the library was added after this comparison: most of its magnets, ordered alloys and semimetals, every crystal of over 24 atoms, and those with Pr, Nd or a noble gas. Eleven electron barriers with those metals, seven of them Cr's, were then 0.77 eV off, or 0.43 without Cr on BN, which was 2.2 eV too low. Three more were stopped unfinished.", "properties": {"electron barrier": {"bar": "missed, with an error in a change of substrate of 0.63 eV, against a bar of 0.40 and 1.31 for predicting no change", "least_change_taken_as_resolved": "0.65 eV"}, "hole barrier": {"bar": "missed, with an error in a change of substrate of 0.80 eV, against a bar of 0.40 and 1.71 for predicting no change", "least_change_taken_as_resolved": "0.8 eV"}}, "failed": {"a barrier's change between two metals on one substrate": "an error of 0.44 eV, against a bar of 0.40 and 0.38 for predicting no change", "work of separation": "an error in a change of 1.04 J/m², against a bar of 0.45 and 0.54 for predicting no change"}}, "known_limit": "Against measurements of liquid metals on crystals with a gap, this method's works of separation did worse than predicting no change. They are those of ideal, clean faces, and can be many times the measured ones, above all on diamond, SiC and nitrides. Our DFT code often warns that a k-mesh, which is shifted off Γ, lacks the crystal's symmetry. For 107 bulk crystals with that warning, the HSE06 gaps were within 0.1 eV of VASP's. Its effect on the slabs is untested.", "warnings": ["Spin–orbit coupling may close or invert As₂Te₃'s gap, which these edges don't allow for, so they may be out by a few tenths of an eV.", "Nothing tests how far the two crystals would react in time, or whether this interface could be grown. Other faces, endings or oxygen contents can give very different values."], "caution": "Some of these results are doubtful; see the notes after them.", "substrate": {"formula": "As2Te3", "space_group": "C2/m", "lattice_lengths_A": [14.653, 4.022, 10.022], "face": "(100)", "cells_in_the_ending": 1, "outer_planes_before_relaxing": "Te, AsTe at 1.3 Å, AsTe at 2.6 Å", "on_the_relaxed_bare_face": "each element's outermost atom lies at a depth of 0.0 Å for Te and 1.2 Å for As", "hse06_gap_eV": 0.67, "r2scan_rvv10_gap_without_spin_orbit_coupling_eV": 0.57, "spin_orbit_coupling_included": true, "bare_ionisation_energy_eV": 4.88, "bare_electron_affinity_eV": 4.22}, "film": {"formula": "MoP2", "space_group": "Cmc2_1", "lattice_lengths_A": [3.156, 11.183, 4.99], "face": "(010)", "cells_in_the_ending": 1, "outer_planes_before_relaxing": "P, MoP at 1.3 Å", "on_the_relaxed_bare_face": "each element's outermost atom lies at a depth of 0.0 Å for P and 1.2 Å for Mo", "note": "The lattice lengths are the unstrained crystal's, and the bare levels the strained film's.", "bare_work_function_eV": 4.91}, "fit": "5 cells of MoP₂(010) on 2 of As₂Te₃(100), with [201] along [010], in 80.6 Å² and 170 atoms; the film is strained by +3.2% and −0.8% in the plane and −0.4% along its normal", "values": {"electron_barrier_eV": 0.12, "hole_barrier_eV": 0.54, "work_of_separation_J_per_m2": 0.33, "shortest_distance_across_A": 2.32, "interface_dipole_eV": 0.57}, "standard_errors": {}, "definitions": {"electron_barrier_eV": "The substrate's conduction edge less the Fermi level.", "hole_barrier_eV": "The Fermi level less the substrate's valence edge.", "work_of_separation_J_per_m2": "The energy to part the interface into two relaxed slabs, with the film still strained.", "shortest_distance_across_A": "The shortest distance between an atom of the substrate and one of the film.", "interface_dipole_eV": "How far joining raises the film's levels against the substrate's, from where a common vacuum level puts them."}, "search": ["the learned potential PET-MAD, with D3's dispersion, relaxed 32 placings, and has a work of separation of 0.53 J/m² for this one", "As₂Te₃ ends, before relaxing and in one cell of its face, in Te, AsTe at 1.3 Å, AsTe at 2.6 Å", "MoP₂ ends, before relaxing and in one cell of its face, in P, MoP at 1.3 Å"], "other_endings": [], "bonding": "shortest distance across 2.32 Å (P–As, the film's atom first); contacts within 1.17 times their covalent radii and 0.7 Å of both atoms' shortest: P–As 1.2 per nm² at 2.32 Å, P–Te 1.2 per nm² at 2.52 Å, Mo–Te 1.2 per nm² at 2.96 Å", "structure": {"cell_A": [[-8.043, 0.0, 0.0], [-4.022, -10.022, 0.0], [0.0, 0.0, 60.48]], "symbols": "Te As Te As Te Te As Te As Te Te As Te As Te Te As Te As Te Te As Te As Te Te As Te As Te Te As Te As Te Te As Te As Te Te As Te As Te Te As Te As Te Te As Te As Te Te As Te As Te Te As Te As Te Te As Te As Te Te As Te As Te Te As Te As Te P Mo P P Mo P P Mo P P Mo P P Mo P P Mo P P Mo P P Mo P P Mo P P Mo P P Mo P P Mo P P Mo P P Mo P P Mo P P Mo P P Mo P P Mo P P Mo P P Mo P P Mo P P Mo P P Mo P P Mo P P Mo P P Mo P P Mo P P Mo P P Mo P P Mo P", "substrate_atoms": 80, "positions_from_the_learned_potential_A": [[-6.03, -4.89, 7.39], [-8.04, -3.52, 8.59], [-4.03, -8.19, 8.8], [-6.04, -6.54, 9.93], [-6.04, -1.24, 10.23], [-4.02, -4.66, 10.95], [-8.05, -9.42, 11.26], [-6.04, -7.76, 12.38], [-6.03, -2.47, 12.56], [-8.04, -1.06, 13.76], [-4.02, -5.41, 14.76], [-6.03, -4.0, 15.96], [-6.03, -8.72, 16.14], [-4.02, -7.07, 17.25], [-4.02, -1.84, 17.52], [-6.03, -5.22, 18.3], [-6.03, -10.01, 18.57], [-4.02, -8.36, 19.68], [-4.02, -3.06, 19.86], [-6.03, -1.66, 21.07], [-6.03, -6.0, 22.06], [-8.04, -4.59, 23.26], [-4.02, -9.32, 23.44], [-6.03, -7.67, 24.55], [-6.03, -2.43, 24.82], [-4.02, -5.81, 25.61], [-8.04, -0.58, 25.88], [-6.03, -8.95, 26.99], [-6.03, -3.65, 27.16], [-8.04, -2.25, 28.37], [-4.02, -6.59, 29.36], [-6.04, -5.2, 30.56], [-6.01, -9.93, 30.66], [-4.02, -8.22, 31.93], [-4.08, -3.11, 32.13], [-6.0, -6.44, 32.93], [-6.15, -1.25, 33.24], [-4.09, -9.55, 34.33], [-4.03, -4.67, 34.22], [-5.86, -3.39, 35.95], [-2.01, -4.89, 7.39], [-4.02, -3.52, 8.59], [-8.05, -8.19, 8.8], [-10.06, -6.54, 9.93], [-2.02, -1.24, 10.23], [-8.05, -4.66, 10.95], [-4.03, -9.42, 11.26], [-10.06, -7.76, 12.38], [-2.01, -2.47, 12.56], [-4.02, -1.06, 13.76], [-8.04, -5.41, 14.76], [-2.01, -4.0, 15.96], [-10.05, -8.72, 16.14], [-8.04, -7.07, 17.25], [-8.04, -1.84, 17.52], [-10.05, -5.22, 18.3], [-10.05, -10.01, 18.57], [-8.04, -8.36, 19.68], [-8.04, -3.06, 19.86], [-2.01, -1.66, 21.07], [-10.05, -6.0, 22.06], [-4.02, -4.59, 23.26], [-8.04, -9.32, 23.44], [-10.05, -7.67, 24.55], [-2.01, -2.43, 24.82], [-8.04, -5.81, 25.61], [-4.02, -0.58, 25.88], [-10.05, -8.95, 26.99], [-2.01, -3.65, 27.16], [-4.02, -2.25, 28.37], [-8.04, -6.59, 29.36], [-10.01, -5.2, 30.59], [-6.04, -0.03, 30.87], [-8.09, -8.45, 31.93], [-8.1, -3.17, 32.36], [-10.01, -6.53, 32.9], [-1.94, -1.18, 32.97], [-8.07, -9.53, 34.38], [-7.96, -5.05, 35.53], [-1.73, -3.1, 35.37], [-7.55, -9.3, 53.09], [-9.67, -9.4, 51.79], [-6.47, -7.93, 51.74], [-8.08, -9.94, 50.07], [-8.06, -7.41, 49.84], [-5.89, -7.22, 48.66], [-8.68, -8.21, 47.53], [-4.45, -0.39, 46.37], [-7.68, -6.91, 46.1], [-2.85, -0.89, 44.55], [-6.86, -8.4, 44.28], [-7.07, -6.2, 43.11], [-7.48, -9.23, 42.0], [-9.66, -9.42, 40.82], [-6.44, -7.93, 40.61], [-8.05, -9.91, 38.95], [-5.63, -9.39, 38.86], [-5.96, -7.31, 37.5], [-6.74, -3.28, 53.09], [-8.86, -3.39, 51.79], [-5.67, -1.91, 51.74], [-7.27, -3.92, 50.07], [-7.26, -1.4, 49.84], [-5.08, -1.2, 48.66], [-7.88, -2.19, 47.53], [-7.66, -4.4, 46.37], [-6.87, -0.89, 46.1], [-6.07, -4.9, 44.55], [-6.05, -2.39, 44.28], [-6.27, -0.19, 43.11], [-6.67, -3.2, 41.97], [-8.87, -3.4, 40.82], [-5.65, -1.92, 40.54], [-7.28, -3.87, 38.98], [-4.87, -3.39, 38.71], [-5.13, -1.14, 37.54], [-9.96, -7.29, 53.09], [-4.04, -7.4, 51.79], [-8.89, -5.92, 51.74], [-10.49, -7.93, 50.07], [-2.43, -5.4, 49.84], [-8.3, -5.21, 48.66], [-3.05, -6.2, 47.53], [-10.88, -8.41, 46.37], [-2.05, -4.9, 46.1], [-9.29, -8.91, 44.55], [-9.27, -6.4, 44.28], [-9.48, -4.2, 43.11], [-9.91, -7.23, 42.0], [-4.04, -7.41, 40.81], [-8.88, -5.92, 40.61], [-10.49, -7.95, 38.92], [-8.05, -7.42, 38.9], [-8.35, -5.35, 37.76], [-1.11, -1.28, 53.09], [-3.23, -1.39, 51.79], [-4.06, -9.93, 51.74], [-1.64, -1.92, 50.07], [-5.65, -9.41, 49.84], [-11.52, -9.22, 48.66], [-2.25, -0.19, 47.53], [-2.03, -2.39, 46.37], [-5.26, -8.91, 46.1], [-8.48, -2.9, 44.55], [-0.42, -0.39, 44.28], [-4.66, -8.21, 43.11], [-1.05, -1.2, 41.99], [-3.24, -1.41, 40.8], [-4.03, -9.94, 40.58], [-1.6, -1.86, 38.93], [-7.24, -1.37, 38.84], [-11.58, -9.3, 37.57], [-4.33, -5.29, 53.09], [-6.45, -5.4, 51.79], [-3.26, -3.92, 51.74], [-4.86, -5.93, 50.07], [-4.85, -3.4, 49.84], [-2.67, -3.21, 48.66], [-5.46, -4.2, 47.53], [-5.25, -6.4, 46.37], [-4.46, -2.9, 46.1], [-3.66, -6.91, 44.55], [-3.64, -4.4, 44.28], [-3.85, -2.19, 43.11], [-4.28, -5.21, 41.98], [-6.45, -5.4, 40.81], [-3.28, -3.91, 40.55], [-4.89, -5.96, 38.88], [-2.45, -5.43, 38.88], [-2.65, -3.34, 37.71]], "relaxed_positions_A": [[-6.03, -4.89, 7.39], [-8.04, -3.52, 8.59], [-4.03, -8.19, 8.8], [-6.04, -6.54, 9.93], [-6.04, -1.24, 10.23], [-4.02, -4.66, 10.95], [-8.05, -9.42, 11.26], [-6.04, -7.76, 12.38], [-6.03, -2.47, 12.56], [-8.04, -1.06, 13.76], [-4.02, -5.41, 14.76], [-6.03, -4.0, 15.96], [-6.03, -8.72, 16.14], [-4.02, -7.07, 17.25], [-4.02, -1.84, 17.52], [-6.03, -5.22, 18.3], [-6.03, -10.01, 18.57], [-4.02, -8.36, 19.68], [-4.02, -3.06, 19.86], [-6.03, -1.66, 21.07], [-6.03, -6.0, 22.06], [-8.04, -4.59, 23.26], [-4.02, -9.32, 23.44], [-6.03, -7.67, 24.55], [-6.03, -2.43, 24.82], [-4.02, -5.81, 25.61], [-8.04, -0.58, 25.88], [-6.03, -8.95, 26.99], [-6.03, -3.65, 27.16], [-8.04, -2.25, 28.37], [-4.02, -6.59, 29.36], [-6.03, -5.2, 30.56], [-6.02, -9.94, 30.63], [-4.0, -8.23, 31.88], [-4.06, -3.19, 32.09], [-6.03, -6.47, 32.92], [-6.1, -1.26, 33.23], [-4.08, -9.59, 34.24], [-4.05, -4.79, 34.15], [-5.84, -3.45, 35.92], [-2.01, -4.89, 7.39], [-4.02, -3.52, 8.59], [-8.05, -8.19, 8.8], [-10.06, -6.54, 9.93], [-2.02, -1.24, 10.23], [-8.05, -4.66, 10.95], [-4.03, -9.42, 11.26], [-10.06, -7.76, 12.38], [-2.01, -2.47, 12.56], [-4.02, -1.06, 13.76], [-8.04, -5.41, 14.76], [-2.01, -4.0, 15.96], [-10.05, -8.72, 16.14], [-8.04, -7.07, 17.25], [-8.04, -1.84, 17.52], [-10.05, -5.22, 18.3], [-10.05, -10.01, 18.57], [-8.04, -8.36, 19.68], [-8.04, -3.06, 19.86], [-2.01, -1.66, 21.07], [-10.05, -6.0, 22.06], [-4.02, -4.59, 23.26], [-8.04, -9.32, 23.44], [-10.05, -7.67, 24.55], [-2.01, -2.43, 24.82], [-8.04, -5.81, 25.61], [-4.02, -0.58, 25.88], [-10.05, -8.95, 26.99], [-2.01, -3.65, 27.16], [-4.02, -2.25, 28.37], [-8.04, -6.59, 29.36], [-10.02, -5.17, 30.59], [-6.01, -0.05, 30.85], [-8.06, -8.47, 31.88], [-8.06, -3.14, 32.25], [-10.0, -6.52, 32.87], [-1.88, -1.25, 32.91], [-8.08, -9.54, 34.34], [-7.97, -4.96, 35.5], [-1.79, -3.06, 35.4], [-7.57, -9.27, 53.12], [-9.69, -9.38, 51.82], [-6.5, -7.9, 51.77], [-8.11, -9.91, 50.1], [-8.09, -7.39, 49.87], [-5.91, -7.19, 48.69], [-8.71, -8.18, 47.56], [-4.47, -0.36, 46.4], [-7.7, -6.88, 46.13], [-2.88, -0.87, 44.58], [-6.88, -8.38, 44.31], [-7.1, -6.18, 43.14], [-7.51, -9.19, 42.02], [-9.7, -9.39, 40.82], [-6.49, -7.91, 40.61], [-8.1, -9.9, 39.04], [-5.66, -9.37, 38.84], [-5.99, -7.29, 37.54], [-6.77, -3.26, 53.12], [-8.89, -3.37, 51.82], [-5.7, -1.89, 51.77], [-7.3, -3.9, 50.1], [-7.29, -1.37, 49.87], [-5.11, -1.18, 48.69], [-7.9, -2.17, 47.56], [-7.69, -4.37, 46.4], [-6.9, -0.87, 46.13], [-6.09, -4.88, 44.58], [-6.08, -2.37, 44.31], [-6.29, -0.17, 43.14], [-6.7, -3.17, 42.01], [-8.89, -3.37, 40.83], [-5.7, -1.89, 40.57], [-7.31, -3.85, 39.03], [-4.91, -3.34, 38.72], [-5.14, -1.09, 37.58], [-9.99, -7.27, 53.12], [-4.06, -7.38, 51.82], [-8.91, -5.9, 51.77], [-10.52, -7.91, 50.1], [-2.46, -5.38, 49.87], [-8.33, -5.19, 48.69], [-3.08, -6.18, 47.56], [-10.91, -8.38, 46.4], [-2.07, -4.88, 46.13], [-9.31, -8.89, 44.58], [-9.3, -6.38, 44.31], [-9.51, -4.17, 43.14], [-9.93, -7.19, 42.03], [-4.07, -7.4, 40.8], [-8.9, -5.9, 40.64], [-10.52, -7.92, 38.97], [-8.09, -7.37, 38.89], [-8.37, -5.29, 37.77], [-1.14, -1.26, 53.12], [-3.26, -1.36, 51.82], [-4.09, -9.91, 51.77], [-1.67, -1.89, 50.1], [-5.68, -9.39, 49.87], [-11.54, -9.2, 48.69], [-2.27, -0.16, 47.56], [-2.06, -2.37, 46.4], [-5.29, -8.89, 46.13], [-8.51, -2.87, 44.58], [-0.45, -0.36, 44.31], [-4.69, -8.18, 43.14], [-1.08, -1.17, 42.02], [-3.27, -1.38, 40.82], [-4.08, -9.92, 40.6], [-1.64, -1.86, 39.03], [-7.28, -1.34, 38.83], [-11.62, -9.28, 37.59], [-4.36, -5.26, 53.12], [-6.48, -5.37, 51.82], [-3.28, -3.89, 51.77], [-4.89, -5.9, 50.1], [-4.87, -3.38, 49.87], [-2.7, -3.19, 48.69], [-5.49, -4.17, 47.56], [-5.28, -6.38, 46.4], [-4.49, -2.87, 46.13], [-3.68, -6.88, 44.58], [-3.67, -4.37, 44.31], [-3.88, -2.17, 43.14], [-4.3, -5.18, 42.0], [-6.47, -5.37, 40.82], [-3.31, -3.89, 40.56], [-4.93, -5.94, 38.95], [-2.44, -5.42, 38.89], [-2.66, -3.32, 37.76]], "largest_force_eV_per_A": 0.029}, "notes_on_the_results": {"warnings": ["The joined cell has rearranged, moving an atom of As in As₂Te₃ by 1.3 Å, and another search could end elsewhere."]}, "run_times": ["structure search with the learned potential PET-MAD and D3 (170 atoms): 308 s on 16 vCPUs (AMD EPYC).", "r²SCAN+rVV10 potentials and edges of a bulk crystal in our DFT code (10 atoms): 6 s on 16 vCPUs (AMD EPYC).", "HSE06 band edges of a bulk crystal in our DFT code (10 atoms): 19 s on 16 vCPUs (AMD EPYC).", "r²SCAN+rVV10 relaxation of a slab in our DFT code, 3 runs (80 to 170 atoms): 117 to 558 s each on 16 vCPUs (AMD EPYC, Intel Xeon).", "r²SCAN+rVV10 single point of a slab in our DFT code (170 atoms): 521 s on 60 vCPUs (Intel Xeon).", "r²SCAN+rVV10 single point of a slab in our DFT code, 2 runs (80 to 90 atoms): 61 to 125 s each on 16 vCPUs (AMD EPYC)."]}